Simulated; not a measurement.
{"formula": "Zr4MnPd3", "space_group": "P4/mmm", "property": "Bader charges", "method": {"name": "r²SCAN, with Bader's analysis of the density", "program": "our DFT code", "known_error": "In our tests on over 100 crystals, our DFT code's and VASP's mean charges of an element differed by 0.01 e in the median, and by about 0.3 e at most, in perchlorates, where our DFT code's match a calculation with all the electrons."}, "notes": ["Sites are numbered by element in the order of the structure's list, and are given only where an element's atoms differ by 0.05 e or more.", "A Bader charge is not an oxidation state: in a salt it's usually smaller, and in an alloy it also counts how the atoms share the space.", "Our own script averages the atoms' charges, and gives any maximum of the density on a bond between two like atoms of a non-metal or metalloid to those atoms.", "Electrons between the atoms, as in an electride, count as an atom's unless the density has a maximum there.", "The remaining notes are on the crystal's structure and ground state.", "r²SCAN can give a metal moments that are too large, or that the real one lacks, and can choose the wrong order."], "structure": {"cell": {"a": 3.232, "c": 14.21}, "sites": [["Zr", "2g", 0, 0, 0.1244], ["Zr", "2g", 0, 0, 0.375], ["Mn", "1c", 0.5, 0.5, 0], ["Pd", "1d", 0.5, 0.5, 0.5], ["Pd", "2h", 0.5, 0.5, 0.2486]], "relaxed_in": "r²SCAN", "starting_structure": "a guess, made by putting other elements into a known structure and scaling its cell"}, "values": {"mean_charges_e": {"Zr": 1.33, "Mn": -0.87, "Pd": -1.48}, "charges_of_unlike_sites_e": {"Zr1": 1.17, "Zr2": 1.48}, "mean_basin_volumes_Å3": {"Zr": 15.4, "Mn": 19.4, "Pd": 22.5}}, "ground_state": {"method": "r²SCAN", "program": "our DFT code", "energy_above_hull_meV_per_atom": 85, "magnetic_order": "antiferromagnetic"}, "run_times": {"this_property": ["Our DFT code, r²SCAN single point with Bader charges (16 atoms, 338 k-points, spin-polarised): 49 s on 16 vCPUs (AMD EPYC)."]}}